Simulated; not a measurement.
{"subject": "A substitution in water: the Si–O bond of Si(OH)₃–OH, attacked in water by water, helped by acetic acid, with 3 further water molecules", "context": "The molecule can be a dissolved product of etching. The etchant is met in etchants and developers with acetic acid. Clusters and etchants are crossed systematically, so this needn't be a workable etch, and one step's rate isn't a film's etch rate.", "cluster_smiles": "O[Si:1](O)(O)[OH:2]", "etchant_smiles": "[OH2:3].CC(O)=O", "numbered_atoms": "1 is the centre, 2 leaves it, and 3 or an atom like it attacks. Protons on N, O, S and halogens are free to move, so the names are of the starting forms.", "total_charge": 0, "method": {"search": "A learned potential (OrbMol-v2), with a correction for the solvent that we fitted to DFT, searched at random for the complexes, intermediates and saddles, with protons passing directly or by way of the other molecules. It kept only paths on which the named etchant breaks the named bond, though a water may bind the centre too, and which leave the cluster's other bonds whole. So an attack by another of the molecules, on another bond or on a capping group may be faster. Most of that search ran on a quicker network that we taught to copy the potential, which then refined the lowest. All structures are closed shells, so no path by way of radicals, or of the solid's own electrons and holes, was searched.", "structures_and_vibrations": "B3LYP-D4 in PySCF, in a C-PCM continuum of water with SMD's radii (but at least 2 Å for metals), then converged the lowest candidates, followed each saddle downhill to both its ends by relaxations in short steps, and gave the vibrations, by differences of its forces. Its basis is def2-SVP on H to F, and def2-TZVP on heavier atoms without the main groups' f functions, with diffuse functions on N, chalcogens and halogens. Every structure, vibration and energy here is from DFT or beyond. ", "energies": "Final energies are single points by PySCF, in the def2-TZVPD basis with density fitting, in SMD's continuum of water at 25 °C, with SMD18's radii for Br and I and at least 2 Å for each metal. Elements past Kr have def2's scalar-relativistic core potentials, and there is no other relativity, no spin–orbit coupling and no counterpoise correction. The second continuum is C-PCM, with 1.2 times the van der Waals radii (1.32 Å for H, and at least 2.4 Å for metals) and no surface tensions. The values in a vacuum are on the same structures. There most ions with two or more negative charges don't bind their last electrons, which only the basis holds in.", "charges_and_bond_orders": "Charges, Wiberg's bond orders (both in intrinsic atomic orbitals) and frontier levels are ωB97M-V's in SMD. Atoms are numbered by their lines in that point's own structure, and angles are in degrees.", "free_energies": "A free energy adds to each method's energy the zero-point and thermal terms of a rigid rotor and harmonic oscillator, with Grimme's free-rotor entropy for soft modes, at 1 mol/L. Each state is the lowest arrangement that was found for it, with no symmetry number or entropy of conformers, so values are for one bond. Changes of conformer and of hydrogen bonds, the moves of protons away from an intermediate's centre or within the reactants' and products' complexes, and a metal's uptake of water are all taken to be fast.", "barriers_and_rates": "The barrier is the largest rise in free energy along the path, from the separate reactants, their complex, or any intermediate that is reached before that rise's top. B3LYP-D4, with estimated thermal terms, judges which minima off the path are so reached. But where such a minimum seemed deep enough to raise the barrier, and its way in lay within about 30 kJ/mol of that top, ωB97M-V at 25 °C settles it for all methods. Every method's barrier is along the path that is lowest by ωB97M-V, which needn't be its own lowest. Rates are Eyring's, with no tunnelling or recrossing. The continuum is that of pure water at 25 °C at every temperature, which is a rough stand-in for a hot or concentrated bath, and its own entropy is counted in the energy. Bringing molecules together costs a gas's entropy here, so a barrier from the separate reactants probably grows too fast with temperature, by roughly 15 kJ/mol in 100 K, and these rates give no reliable activation energy."}, "known_errors": "These calculations missed their check against measurements, in every method. On 31 measured rates of molecules in water, ωB97M-V's barriers are 13 kJ/mol (17%) off on average, which is over a hundredfold in rate. It orders 49 of 53 clearly different pairs of molecules' rates rightly, but its differences are about as far off as the measured ones are large. Against 19 etch rates of Si, Ge and their compounds, each taken as one site's barrier, it's 27 kJ/mol (30%) off, and orders only 16 of 21 clear pairs rightly, so it doesn't predict selectivities. Its 22 activation energies are 30 kJ/mol (51%) too low on average. No molecule tested an oxidation, fluoride's attack on Si, or any bond of Si or Ge but Si–O, and nothing tested HfO₂, ZrO₂, a low-k film or any III–V compound but AlN. For Si–O bonds, ωB97M-V's barriers are 13 kJ/mol (19%) too high on average for four methylsiloxanes with H₃O⁺ and OH⁻, but 30 (30%) too low against six etch rates of silica. Water's own path also runs in such a bath, so a barrier above water's doesn't mean that this etchant slows the step. In our own tests, three new searches in place of the one, with an earlier and less thorough way of following them up, moved 102 barriers by 4 kJ/mol (6%) on average, 13 of them by over 10, and by at most 26. Converging and vibrating the structures again in a triple-zeta basis on every atom moved 21 smaller cases' barriers by 1.2 kJ/mol (1.4%) on average, and by at most 4. The forces leave out the grid's response. Adding it, on a finer grid, moved 34 structures' free energies by 0.3 kJ/mol on average (0.4% of a typical barrier), and by at most 3.", "separate_reactants": {"about": "The zero of every level is the cluster alone at 1 mol/L, and the etchant together with its waters at 1 mol/L, each in the continuum. The etchant's waters are arranged as in a further search, for forms with fewer hydrogen bonds, whose softer vibrations lower the free energy. ", "cluster": {"centre": "Si2", "centre's_charge": 1.97, "centre's_neighbours": [{"atoms": "Si2–O5", "group": "OH, which leaves", "length_ang": 1.635, "bond_order": 0.75, "charge": -0.92, "hydrogen_bonds_accepted": 0}, {"atoms": "Si2–O1", "group": "OH", "length_ang": 1.635, "bond_order": 0.75, "charge": -0.92, "hydrogen_bonds_accepted": 0, "angle_from_the_leaving_atom": 114}, {"atoms": "Si2–O3", "group": "OH", "length_ang": 1.635, "bond_order": 0.75, "charge": -0.92, "hydrogen_bonds_accepted": 0, "angle_from_the_leaving_atom": 101}, {"atoms": "Si2–O4", "group": "OH", "length_ang": 1.635, "bond_order": 0.75, "charge": -0.92, "hydrogen_bonds_accepted": 0, "angle_from_the_leaving_atom": 114}], "highest_filled_eV": -11.397, "lowest_empty_eV": 0.559}, "etchant_with_its_waters": {"molecules": "C₂H₄O₂ + 4 H₂O", "highest_filled_eV": -10.804, "imaginary_modes_counted_as_real_per_cm": ["11i"]}}, "mechanism": "associative: the centre takes a new group, and the bond breaks afterwards", "lowest_path_found": [{"point": "the reactants' complex", "molecules": "SiH₄O₄ + C₂H₄O₂ + 4 H₂O", "free_energy_at_25_C_kJ_per_mol": {"ωB97M-V": 18.4, "PBE0-D3(BJ)": 12.9, "r²SCAN-D4": 11.5, "LC-ωPBE-D3(BJ)": 21.0, "ωB97M-V in C-PCM": 17.5}, "energy_without_thermal_terms_by_ωB97M-V_kJ_per_mol": -52.4, "centre": "Si2", "centre's_charge": 1.93, "centre's_neighbours": [{"atoms": "Si2–O5", "group": "OH, which leaves", "length_ang": 1.653, "bond_order": 0.7, "charge": -0.9, "hydrogen_bonds_accepted": 1}, {"atoms": "Si2–O1", "group": "OH", "length_ang": 1.621, "bond_order": 0.79, "charge": -0.94, "hydrogen_bonds_accepted": 0, "angle_from_the_leaving_atom": 115}, {"atoms": "Si2–O3", "group": "OH", "length_ang": 1.628, "bond_order": 0.77, "charge": -0.94, "hydrogen_bonds_accepted": 0, "angle_from_the_leaving_atom": 106}, {"atoms": "Si2–O4", "group": "OH", "length_ang": 1.647, "bond_order": 0.72, "charge": -0.92, "hydrogen_bonds_accepted": 1, "angle_from_the_leaving_atom": 108}], "imaginary_modes_counted_as_real_per_cm": ["37i"]}, {"point": "saddle 1", "what": "Between the two ends of its descents, Si2–O11 forms, H23 moves from O9 to O5 and H25 moves from O11 to O10.", "unstable_mode_per_cm": "660i", "that_mode_mostly_changes": ["O10–H25", "O11–H25"], "free_energy_at_25_C_kJ_per_mol": {"ωB97M-V": 79.1, "PBE0-D3(BJ)": 69.9, "r²SCAN-D4": 62.6, "LC-ωPBE-D3(BJ)": 74.6, "ωB97M-V in C-PCM": 77.1}, "energy_without_thermal_terms_by_ωB97M-V_kJ_per_mol": 15.7, "centre": "Si2", "centre's_charge": 1.9, "centre's_neighbours": [{"atoms": "Si2–O5", "group": "OH₂, which leaves", "length_ang": 1.748, "bond_order": 0.53, "charge": -0.73, "hydrogen_bonds_accepted": 0}, {"atoms": "Si2–O1", "group": "OH", "length_ang": 1.668, "bond_order": 0.71, "charge": -0.92, "hydrogen_bonds_accepted": 0, "angle_from_the_leaving_atom": 115}, {"atoms": "Si2–O3", "group": "OH", "length_ang": 1.669, "bond_order": 0.71, "charge": -0.92, "hydrogen_bonds_accepted": 0, "angle_from_the_leaving_atom": 117}, {"atoms": "Si2–O4", "group": "OH", "length_ang": 1.711, "bond_order": 0.63, "charge": -0.95, "hydrogen_bonds_accepted": 0, "angle_from_the_leaving_atom": 92}, {"atoms": "Si2–O11", "group": "OH₂", "length_ang": 1.845, "bond_order": 0.46, "charge": -0.78, "hydrogen_bonds_accepted": 0, "angle_from_the_leaving_atom": 86}], "other_changing_bonds": [{"atoms": "O5–H23", "length_ang": 1.031, "bond_order": 0.62}, {"atoms": "O9–H23", "length_ang": 1.509, "bond_order": 0.19}, {"atoms": "O10–H25", "length_ang": 1.223, "bond_order": 0.4}, {"atoms": "O11–H25", "length_ang": 1.193, "bond_order": 0.43}]}, {"point": "intermediate 1", "what": "an adduct", "molecules": "SiH₆O₅ + C₂H₄O₂ + 3 H₂O", "free_energy_at_25_C_kJ_per_mol": {"ωB97M-V": 57.5, "PBE0-D3(BJ)": 58.2, "r²SCAN-D4": 51.3, "LC-ωPBE-D3(BJ)": 61.4, "ωB97M-V in C-PCM": 53.4}, "energy_without_thermal_terms_by_ωB97M-V_kJ_per_mol": -21.2, "centre": "Si2", "centre's_charge": 1.88, "centre's_neighbours": [{"atoms": "Si2–O5", "group": "OH₂, which leaves", "length_ang": 1.963, "bond_order": 0.36, "charge": -0.72, "hydrogen_bonds_accepted": 0}, {"atoms": "Si2–O1", "group": "OH", "length_ang": 1.667, "bond_order": 0.71, "charge": -0.92, "hydrogen_bonds_accepted": 0, "angle_from_the_leaving_atom": 87}, {"atoms": "Si2–O3", "group": "OH", "length_ang": 1.662, "bond_order": 0.7, "charge": -0.9, "hydrogen_bonds_accepted": 1, "angle_from_the_leaving_atom": 87}, {"atoms": "Si2–O4", "group": "OH", "length_ang": 1.74, "bond_order": 0.58, "charge": -0.88, "hydrogen_bonds_accepted": 1, "angle_from_the_leaving_atom": 179}, {"atoms": "Si2–O13", "group": "OH", "length_ang": 1.67, "bond_order": 0.7, "charge": -0.93, "hydrogen_bonds_accepted": 0, "angle_from_the_leaving_atom": 83}]}, {"point": "saddle 2", "what": "Between the two ends of its descents, Si2–O5 breaks.", "unstable_mode_per_cm": "162i", "that_mode_mostly_changes": ["Si2–O5"], "free_energy_at_25_C_kJ_per_mol": {"ωB97M-V": 58.0, "PBE0-D3(BJ)": 61.3, "r²SCAN-D4": 55.2, "LC-ωPBE-D3(BJ)": 64.8, "ωB97M-V in C-PCM": 52.6}, "energy_without_thermal_terms_by_ωB97M-V_kJ_per_mol": -15.2, "centre": "Si2", "centre's_charge": 1.91, "centre's_neighbours": [{"atoms": "Si2–O5", "group": "OH₂, which leaves", "length_ang": 2.288, "bond_order": 0.21, "charge": -0.75, "hydrogen_bonds_accepted": 0}, {"atoms": "Si2–O1", "group": "OH", "length_ang": 1.649, "bond_order": 0.74, "charge": -0.92, "hydrogen_bonds_accepted": 0, "angle_from_the_leaving_atom": 81}, {"atoms": "Si2–O3", "group": "OH", "length_ang": 1.645, "bond_order": 0.72, "charge": -0.9, "hydrogen_bonds_accepted": 1, "angle_from_the_leaving_atom": 83}, {"atoms": "Si2–O4", "group": "OH", "length_ang": 1.699, "bond_order": 0.63, "charge": -0.88, "hydrogen_bonds_accepted": 1, "angle_from_the_leaving_atom": 179}, {"atoms": "Si2–O13", "group": "OH", "length_ang": 1.654, "bond_order": 0.72, "charge": -0.92, "hydrogen_bonds_accepted": 0, "angle_from_the_leaving_atom": 78}]}, {"point": "the products' complex", "molecules": "SiH₄O₄ + C₂H₄O₂ + 4 H₂O", "free_energy_at_25_C_kJ_per_mol": {"ωB97M-V": 19.4, "PBE0-D3(BJ)": 16.0, "r²SCAN-D4": 13.6, "LC-ωPBE-D3(BJ)": 22.8, "ωB97M-V in C-PCM": 18.3}, "energy_without_thermal_terms_by_ωB97M-V_kJ_per_mol": -51.9, "centre": "Si2", "centre's_charge": 1.93, "centre's_neighbours": [{"atoms": "Si2–O5", "group": "OH₂, which leaves", "length_ang": 3.565, "bond_order": 0, "charge": -0.78, "hydrogen_bonds_accepted": 1}, {"atoms": "Si2–O1", "group": "OH", "length_ang": 1.636, "bond_order": 0.75, "charge": -0.93, "hydrogen_bonds_accepted": 0}, {"atoms": "Si2–O3", "group": "OH", "length_ang": 1.636, "bond_order": 0.76, "charge": -0.94, "hydrogen_bonds_accepted": 0}, {"atoms": "Si2–O4", "group": "OH", "length_ang": 1.627, "bond_order": 0.78, "charge": -0.94, "hydrogen_bonds_accepted": 0}, {"atoms": "Si2–O13", "group": "OH", "length_ang": 1.649, "bond_order": 0.7, "charge": -0.91, "hydrogen_bonds_accepted": 1}]}], "barrier": {"at_25_C_kJ_per_mol": {"ωB97M-V": 79.1, "PBE0-D3(BJ)": 69.9, "r²SCAN-D4": 62.6, "LC-ωPBE-D3(BJ)": 74.6, "ωB97M-V in C-PCM": 77.1}, "range_over_the_methods_kJ_per_mol": 16.5, "that_range_as_percent_of_ωB97M-V's_barrier": 21, "by_ωB97M-V_it_runs": "from the separate reactants to saddle 1", "its_parts_by_ωB97M-V_kJ_per_mol": {"energy_in_a_vacuum": -10.6, "the_continuum": 26.3, "zero_point_energy": 3.8, "thermal_enthalpy": -6.6, "minus_T_times_entropy": 66.2}, "the_same_rise_by_the_structures'_B3LYP-D4_kJ_per_mol": 74.1}, "rates": [{"celsius": 25, "barrier_by_ωB97M-V_kJ_per_mol": 79.1, "log10_of_the_rate_per_second_with_1_mol_per_L_of_etchant": {"ωB97M-V": -1.1, "PBE0-D3(BJ)": 0.6, "r²SCAN-D4": 1.8, "LC-ωPBE-D3(BJ)": -0.3, "ωB97M-V in C-PCM": -0.7}, "log10_of_the_dilute_rate_constant_from_the_separate_reactants_by_ωB97M-V_L_per_mol_s": -1.1}, {"celsius": 80, "barrier_by_ωB97M-V_kJ_per_mol": 91.4, "log10_of_the_rate_per_second_with_1_mol_per_L_of_etchant": {"ωB97M-V": -0.7, "PBE0-D3(BJ)": 0.7, "r²SCAN-D4": 1.8, "LC-ωPBE-D3(BJ)": 0.0, "ωB97M-V in C-PCM": -0.4}}], "another_path": {"mechanism": "associative: the centre takes a new group, and the bond breaks afterwards", "points": ["the reactants' complex", {"point": "saddle 3", "what": "Between the two ends of its descents, Si2–O11 forms.", "unstable_mode_per_cm": "145i", "that_mode_mostly_changes": ["Si2–O11"], "free_energy_at_25_C_kJ_per_mol": {"ωB97M-V": 60.7, "PBE0-D3(BJ)": 62.9, "r²SCAN-D4": 57.2, "LC-ωPBE-D3(BJ)": 65.9, "ωB97M-V in C-PCM": 55.4}, "energy_without_thermal_terms_by_ωB97M-V_kJ_per_mol": -13.7, "note": "By ωB97M-V, with the thermal terms, it lies under a neighbouring minimum, and so is no barrier from that side.", "centre": "Si2", "centre's_charge": 1.9, "centre's_neighbours": [{"atoms": "Si2–O5", "group": "OH, which leaves", "length_ang": 1.654, "bond_order": 0.73, "charge": -0.92, "hydrogen_bonds_accepted": 0}, {"atoms": "Si2–O1", "group": "OH", "length_ang": 1.649, "bond_order": 0.74, "charge": -0.91, "hydrogen_bonds_accepted": 0, "angle_from_the_leaving_atom": 118}, {"atoms": "Si2–O3", "group": "OH", "length_ang": 1.657, "bond_order": 0.7, "charge": -0.88, "hydrogen_bonds_accepted": 2, "angle_from_the_leaving_atom": 116}, {"atoms": "Si2–O4", "group": "OH", "length_ang": 1.703, "bond_order": 0.63, "charge": -0.88, "hydrogen_bonds_accepted": 1, "angle_from_the_leaving_atom": 101}, {"atoms": "Si2–O11", "group": "OH₂", "length_ang": 2.223, "bond_order": 0.24, "charge": -0.74, "hydrogen_bonds_accepted": 0, "angle_from_the_leaving_atom": 80}]}, {"point": "intermediate 2", "what": "an adduct", "molecules": "SiH₆O₅ + C₂H₄O₂ + 3 H₂O", "free_energy_at_25_C_kJ_per_mol": {"ωB97M-V": 64.0, "PBE0-D3(BJ)": 61.9, "r²SCAN-D4": 56.1, "LC-ωPBE-D3(BJ)": 66.4, "ωB97M-V in C-PCM": 60.5}, "energy_without_thermal_terms_by_ωB97M-V_kJ_per_mol": -16.8, "centre": "Si2", "centre's_charge": 1.89, "centre's_neighbours": [{"atoms": "Si2–O5", "group": "OH, which leaves", "length_ang": 1.75, "bond_order": 0.58, "charge": -0.88, "hydrogen_bonds_accepted": 1}, {"atoms": "Si2–O1", "group": "OH", "length_ang": 1.669, "bond_order": 0.71, "charge": -0.92, "hydrogen_bonds_accepted": 0, "angle_from_the_leaving_atom": 96}, {"atoms": "Si2–O3", "group": "OH", "length_ang": 1.682, "bond_order": 0.68, "charge": -0.89, "hydrogen_bonds_accepted": 1, "angle_from_the_leaving_atom": 96}, {"atoms": "Si2–O4", "group": "OH", "length_ang": 1.657, "bond_order": 0.71, "charge": -0.9, "hydrogen_bonds_accepted": 1, "angle_from_the_leaving_atom": 94}, {"atoms": "Si2–O11", "group": "OH₂", "length_ang": 1.932, "bond_order": 0.37, "charge": -0.7, "hydrogen_bonds_accepted": 0, "angle_from_the_leaving_atom": 178}]}, {"point": "saddle 4", "what": "Between the two ends of its descents, Si2–O5 breaks, H23 moves from O9 to O5 and H24 moves from O11 to O13.", "unstable_mode_per_cm": "290i", "that_mode_mostly_changes": ["O9–H23", "O5–H23"], "free_energy_at_25_C_kJ_per_mol": {"ωB97M-V": 87.4, "PBE0-D3(BJ)": 76.1, "r²SCAN-D4": 65.9}, "energy_without_thermal_terms_by_ωB97M-V_kJ_per_mol": 13.2, "centre": "Si2", "centre's_charge": 1.88, "centre's_neighbours": [{"atoms": "Si2–O5", "group": "OH₂, which leaves", "length_ang": 1.916, "bond_order": 0.41, "charge": -0.76, "hydrogen_bonds_accepted": 0}, {"atoms": "Si2–O1", "group": "OH", "length_ang": 1.67, "bond_order": 0.72, "charge": -0.92, "hydrogen_bonds_accepted": 0, "angle_from_the_leaving_atom": 88}, {"atoms": "Si2–O3", "group": "OH", "length_ang": 1.682, "bond_order": 0.68, "charge": -0.88, "hydrogen_bonds_accepted": 1, "angle_from_the_leaving_atom": 89}, {"atoms": "Si2–O4", "group": "OH", "length_ang": 1.662, "bond_order": 0.71, "charge": -0.9, "hydrogen_bonds_accepted": 1, "angle_from_the_leaving_atom": 89}, {"atoms": "Si2–O11", "group": "OH", "length_ang": 1.756, "bond_order": 0.55, "charge": -0.85, "hydrogen_bonds_accepted": 1, "angle_from_the_leaving_atom": 177}], "other_changing_bonds": [{"atoms": "O5–H23", "length_ang": 1.133, "bond_order": 0.49}, {"atoms": "O9–H23", "length_ang": 1.299, "bond_order": 0.34}, {"atoms": "O11–H24", "length_ang": 1.421, "bond_order": 0.25}, {"atoms": "O13–H24", "length_ang": 1.067, "bond_order": 0.58}], "other_imaginary_modes_counted_as_real_per_cm": ["24i"]}, "the products' complex"], "barrier_at_25_C_kJ_per_mol": {"ωB97M-V": 87.4, "PBE0-D3(BJ)": 76.1, "r²SCAN-D4": 65.9}}, "other_saddles_or_held_points": {"about": "These are the structures' own B3LYP-D4 energies, with no thermal terms, above the reactants' complex. None is on the paths above.", "list": [{"between": ["intermediate 1", "an adduct"], "is_a_saddle": true, "energy_kJ_per_mol": 70.8, "changing_bonds_ang": ["O–H 1.21", "O–H 1.21"]}, {"between": ["intermediate 2", "an adduct"], "is_a_saddle": true, "energy_kJ_per_mol": 71.1, "changing_bonds_ang": ["O–H 1.20", "O–H 1.22"]}, {"between": ["the products' complex", "an adduct"], "is_a_saddle": true, "energy_kJ_per_mol": 74.5, "changing_bonds_ang": ["O–H 1.48", "O–H 1.25", "O–H 1.05", "O–H 1.18"]}, {"between": ["intermediate 1", "an adduct"], "is_a_saddle": true, "energy_kJ_per_mol": 75.5, "changing_bonds_ang": ["O–H 1.27", "O–H 1.16"]}, {"between": ["intermediate 2", "intermediate 1"], "is_a_saddle": true, "energy_kJ_per_mol": 78.0, "changing_bonds_ang": ["O–H 1.04", "O–H 1.48", "O–H 1.24", "O–H 1.18"]}, {"between": ["the reactants' complex", "an adduct"], "is_a_saddle": true, "energy_kJ_per_mol": 79.6, "changing_bonds_ang": ["Si–O 1.87", "O–H 1.18", "O–H 1.24"]}]}, "starts_in_the_search": 8373, "series": ["Si–OH, with OH or OSiH₃ on the centre, in which what changes is the number of OSiH₃ groups on the centre", "Si–OH, with OH or F on the centre, in which what changes is the number of F groups on the centre", "Si(OH)₃ bound to a precursor's leftover group, in which what changes is the group that leaves", "Si–OH, with OH or CH₃ on the centre, in which what changes is the number of CH₃ groups on the centre", "Si(OH)₃–OH with each etchant"], "structures_ang": {"the separate cluster": ["O -0.570 -1.533 0.011", "Si 0.000 -0.001 0.001", "O -1.111 1.107 -0.460", "O 1.263 -0.134 -1.029", "O 0.416 0.558 1.480", "H -1.345 -1.737 0.555", "H -1.536 1.007 -1.324", "H 1.793 0.654 -1.218", "H 1.091 0.079 1.984"], "the reactants' complex": ["O 1.048 -1.514 2.457", "Si 0.310 -0.426 1.510", "O 0.020 0.886 2.429", "O -1.049 -1.126 0.896", "O 1.223 0.112 0.242", "O -2.135 0.405 -1.046", "C -0.398 4.534 -0.974", "C 0.021 3.310 -0.218", "O -0.045 3.209 1.006", "O 0.460 2.330 -0.993", "O 1.546 -1.667 -1.724", "O 1.327 -4.024 1.532", "O -0.307 -3.361 -0.579", "H 1.149 -2.456 2.150", "H 0.008 1.754 1.956", "H -1.520 -0.584 0.206", "H 0.763 1.525 -0.467", "H -2.870 0.960 -0.740", "H -1.443 1.037 -1.305", "H 0.438 4.886 -1.598", "H -0.718 5.323 -0.284", "H -1.225 4.270 -1.652", "H -0.768 -2.643 -0.085", "H 1.253 -1.314 -2.578", "H 1.377 -0.526 -0.515", "H 0.733 -3.973 0.746", "H 0.926 -4.690 2.112", "H -0.999 -3.891 -1.003", "H 0.876 -2.348 -1.481"], "saddle 1": ["O -0.657 -1.423 -3.046", "Si 0.059 0.033 -2.659", "O 0.087 1.415 -3.595", "O 1.612 -0.452 -3.184", "O 0.601 0.169 -1.003", "O 2.935 -0.399 -0.220", "C -2.869 -0.405 2.266", "C -2.130 -0.107 0.991", "O -0.900 0.170 1.042", "O -2.784 -0.137 -0.108", "O -1.577 0.635 -2.054", "O 3.125 0.161 2.399", "O 0.569 0.200 3.335", "H -1.611 -1.477 -2.890", "H 0.891 1.499 -4.127", "H 1.859 -1.361 -2.964", "H 1.563 -0.088 -0.709", "H 3.145 -1.341 -0.321", "H 3.019 -0.205 0.756", "H -3.907 -0.701 2.072", "H -2.855 0.496 2.899", "H -2.343 -1.199 2.815", "H -0.037 0.217 -0.195", "H -1.683 1.598 -2.086", "H -2.152 0.234 -1.089", "H 2.207 0.226 2.771", "H 3.518 1.037 2.535", "H -0.016 0.209 2.537", "H 0.332 0.997 3.832"], "intermediate 1": ["O -0.405 -0.386 2.866", "Si 0.494 0.007 1.518", "O -0.114 -0.247 -0.009", "O 0.006 1.676 1.568", "O 1.048 -1.876 1.483", "O 0.345 -2.296 -1.693", "C -2.162 3.846 -2.082", "C -1.518 2.848 -1.167", "O -1.032 3.367 -0.059", "O -1.446 1.643 -1.421", "O 2.788 -2.503 -0.448", "O -0.773 -3.569 0.494", "O 2.135 0.276 1.678", "H -0.262 -1.270 3.231", "H -0.598 0.498 -0.441", "H -0.044 2.063 2.454", "H 0.333 -2.524 1.217", "H 0.147 -1.480 -1.163", "H 0.059 -2.112 -2.600", "H -1.432 4.628 -2.342", "H -2.995 4.338 -1.555", "H -2.530 3.357 -2.992", "H -0.618 2.657 0.553", "H 2.053 -2.458 -1.104", "H 1.798 -2.062 0.847", "H -0.505 -3.341 -0.424", "H -0.534 -4.502 0.607", "H 3.399 -1.794 -0.702", "H 2.364 1.216 1.685"], "saddle 2": ["O -0.330 -0.299 2.939", "Si 0.480 0.160 1.578", "O -0.151 -0.207 0.104", "O 0.071 1.809 1.609", "O 1.011 -2.066 1.578", "O 0.416 -2.170 -1.671", "C -2.236 3.770 -2.120", "C -1.565 2.830 -1.164", "O -1.030 3.422 -0.115", "O -1.514 1.611 -1.336", "O 2.844 -2.585 -0.437", "O -0.888 -3.629 0.294", "O 2.131 0.214 1.678", "H -0.168 -1.205 3.238", "H -0.656 0.511 -0.361", "H 0.100 2.254 2.469", "H 0.290 -2.642 1.227", "H 0.205 -1.393 -1.092", "H 0.175 -1.911 -2.573", "H -1.506 4.517 -2.469", "H -3.035 4.314 -1.594", "H -2.651 3.222 -2.973", "H -0.603 2.760 0.523", "H 2.095 -2.449 -1.063", "H 1.764 -2.226 0.960", "H -0.530 -3.296 -0.559", "H -0.675 -4.574 0.308", "H 3.454 -1.852 -0.613", "H 2.499 1.109 1.639"], "the products' complex": ["O 1.869 2.274 -0.965", "Si 1.471 1.163 0.168", "O 1.782 -0.357 -0.350", "O 2.377 1.492 1.478", "O 2.353 -0.677 3.090", "O -0.414 -1.961 -0.527", "C -1.972 0.473 -3.903", "C -1.180 0.974 -2.733", "O -0.170 1.665 -2.834", "O -1.672 0.595 -1.560", "O -1.178 0.408 2.688", "O 0.044 -1.990 2.228", "O -0.147 1.331 0.443", "H 1.253 2.251 -1.728", "H 1.024 -0.977 -0.469", "H 2.434 0.745 2.134", "H 1.562 -1.193 2.808", "H -0.540 1.008 1.310", "H -1.088 -1.379 -0.922", "H -1.538 0.829 -4.844", "H -3.015 0.812 -3.813", "H -1.983 -0.629 -3.886", "H 2.196 -0.471 4.024", "H -0.397 -2.758 -1.080", "H -0.787 -0.500 2.667", "H -0.239 -2.822 2.637", "H -0.146 -2.081 1.266", "H -0.787 0.837 3.465", "H -1.112 0.940 -0.792"], "saddle 3": ["O -0.385 1.751 2.416", "Si -0.867 0.799 1.158", "O 0.271 -0.082 0.337", "O -1.048 2.039 0.005", "O -2.395 0.168 1.199", "O 2.104 -1.246 2.069", "C 1.605 2.004 -3.990", "C 0.992 1.707 -2.654", "O -0.053 2.455 -2.362", "O 1.423 0.842 -1.889", "O -0.599 -0.807 2.671", "O -0.477 -2.614 -0.535", "O -1.813 -3.076 1.811", "H -0.310 1.310 3.274", "H 0.662 0.334 -0.479", "H -1.476 2.855 0.304", "H -3.001 0.565 0.556", "H 2.305 -2.163 1.828", "H 1.649 -0.871 1.284", "H 1.943 3.052 -4.009", "H 0.841 1.892 -4.775", "H 2.449 1.334 -4.185", "H -0.424 2.250 -1.440", "H -1.086 -1.638 2.422", "H 0.346 -1.075 2.706", "H 0.326 -3.141 -0.665", "H -0.157 -1.725 -0.253", "H -1.481 -3.869 2.257", "H -1.344 -3.052 0.940"], "intermediate 2": ["O 0.773 -3.135 0.427", "Si 0.513 -1.565 -0.076", "O 1.215 -1.102 -1.532", "O -0.711 -0.635 0.544", "O 1.730 -0.837 0.948", "O -2.851 0.653 -0.585", "C 0.906 3.269 3.205", "C 0.793 1.959 2.484", "O 1.936 1.500 2.016", "O -0.271 1.353 2.342", "O -0.876 -2.384 -1.140", "O -2.285 -0.937 -2.739", "O 0.060 0.024 -3.776", "H 1.458 -3.230 1.104", "H 2.031 -0.593 -1.414", "H -0.460 0.033 1.228", "H 2.628 -1.194 0.875", "H -2.120 0.169 -0.131", "H -3.655 0.414 -0.100", "H -0.085 3.634 3.501", "H 1.537 3.136 4.098", "H 1.405 4.006 2.557", "H 1.823 0.586 1.571", "H -0.596 -3.175 -1.626", "H -1.434 -1.817 -1.788", "H -1.554 -0.475 -3.218", "H -2.618 -0.284 -2.077", "H 0.508 -0.351 -2.981", "H 0.200 0.982 -3.716"], "saddle 4": ["O 1.222 -2.963 0.662", "Si 0.618 -1.567 -0.028", "O 1.314 -0.895 -1.404", "O -0.624 -0.740 0.702", "O 1.849 -0.573 1.053", "O -2.732 0.240 -0.697", "C 0.509 3.480 2.817", "C 0.581 2.084 2.246", "O 1.640 1.791 1.578", "O -0.351 1.267 2.440", "O -0.447 -2.509 -1.059", "O 0.020 -0.159 -3.709", "O -1.999 -1.333 -2.602", "H 1.805 -2.836 1.423", "H 1.991 -0.226 -1.229", "H -0.438 -0.046 1.393", "H 2.792 -0.766 0.935", "H -2.008 -0.107 -0.110", "H -3.562 0.014 -0.251", "H -0.484 3.691 3.234", "H 1.264 3.577 3.614", "H 0.757 4.218 2.039", "H 1.739 0.533 1.271", "H -1.365 -1.901 -1.959", "H -0.886 -3.241 -0.604", "H -0.019 0.810 -3.743", "H 0.564 -0.372 -2.909", "H -2.422 -0.670 -1.951", "H -1.328 -0.803 -3.153"]}, "run_times": ["search by a learned potential (OrbMol-v2) plus a model of solvation (29 atoms): 1,074 s on 32 vCPUs (AMD EPYC).", "convergence of saddles, with the descents to their ends, by B3LYP-D4 in C-PCM water, in PySCF, 10 runs (29 atoms): 366 to 1,875 s each on 8 vCPUs (AMD EPYC, Intel Xeon).", "relaxation of the lowest candidates by B3LYP-D4 in C-PCM water, in PySCF, 5 runs (29 atoms): 59 to 663 s each on 8 vCPUs (AMD EPYC, Intel Xeon).", "vibrations by B3LYP-D4 in C-PCM water, in PySCF, 8 runs (29 atoms): 497 to 701 s each on 32 vCPUs (AMD EPYC, Intel Xeon).", "def2-TZVPD single points in PySCF, in four functionals in SMD water, and in ωB97M-V also in C-PCM and a vacuum, 11 runs (29 atoms): 635 to 775 s each on 8 vCPUs (AMD EPYC, Intel Xeon).", "search by a learned potential (OrbMol-v2) plus a model of solvation, 2 runs (3 to 9 atoms): 10 to 208 s each on 4 vCPUs (AMD EPYC).", "relaxation of the lowest candidates by B3LYP-D4 in C-PCM water, in PySCF, 3 runs (3 to 20 atoms): 17 to 275 s each on 4 vCPUs (AMD EPYC, Intel Xeon).", "vibrations by B3LYP-D4 in C-PCM water, in PySCF, 2 runs (3 to 9 atoms): 7 to 62 s each on 4 vCPUs (AMD EPYC).", "search by a learned potential (OrbMol-v2) plus a model of solvation (20 atoms): 767 s on 16 vCPUs (AMD EPYC).", "vibrations by B3LYP-D4 in C-PCM water, in PySCF (20 atoms): 231 s on 16 vCPUs (AMD EPYC).", "def2-TZVPD single points in PySCF, in four functionals in SMD water, and in ωB97M-V also in C-PCM and a vacuum, 3 runs (3 to 20 atoms): 18 to 510 s each on 4 vCPUs (AMD EPYC, Intel Xeon)."]}